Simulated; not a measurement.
{"formula": "FrPH2", "space_group": "Pmmn", "property": "effective masses", "method": {"name": "r²SCAN+rVV10 without spin–orbit coupling or phonons, as the bare bands' conductivity masses, averaged over each edge's carriers at 300 K", "program": "The DFT code and BoltzTraP2 26.3.1", "known_error": "In our tests against HSE06 with spin–orbit coupling, r²SCAN's mean masses were 8% off for the electrons of 12 semiconductors and 13% off for the holes of nine, which were mostly too light."}, "notes": ["A carrier's mass is the harmonic mean over directions.", "The distance to the next band is the least at one k-point, among the states within 0.1 eV of the edge.", "The remaining notes are on the crystal's structure and ground state.", "Nearly all the compounds of Fr from which the hull is built are copies of like elements' compounds, so a missing competing phase is likelier than usual.", "The gap in r²SCAN+rVV10 is typically 20 to 30% too narrow, by our tests."], "values": {"electron_mass_mₑ": 0.38, "electron_masses_by_direction_mₑ": {"along b": 0.3, "along c": 0.41, "along a": 0.44}, "electron_density_of_states_mass_mₑ": 0.39, "effective_density_of_conduction_states_at_300_K_per_cm3": 6.1e+18, "conduction_bottom_at": "Γ", "distance_to_the_next_conduction_band_eV": 0.0, "hole_mass_mₑ": 0.82, "hole_masses_by_direction_mₑ": {"along b": 0.37, "along a": 1.1, "along c": 34}, "hole_density_of_states_mass_mₑ": 1.7, "effective_density_of_valence_states_at_300_K_per_cm3": 5.8e+19, "valence_top_at": "Γ", "distance_to_the_next_valence_band_eV": 0.0}, "structure": {"origin_choice": 2, "cell": {"a": 4.648, "b": 6.041, "c": 7.696}, "sites": [["Fr", "2a", 0.25, 0.25, 0.2324], ["P", "2a", 0.25, 0.25, 0.7501], ["H", "4f", 0.0267, 0.25, 0.6227]], "relaxed_in": "r²SCAN+rVV10", "starting_structure": "a guess, made by putting other elements into another crystal's structure, with its cell estimated from like compounds, by learned potentials and a fit to DFT's volumes"}, "ground_state": {"method": "r²SCAN+rVV10", "program": "dft", "energy_above_hull_meV_per_atom": 0, "magnetic_order": "none"}, "run_times": {"this_property": ["r²SCAN+rVV10 single point with band energies (8 atoms, 54 k-points, bands at 54 k-points): 13 s on 4 vCPUs (Intel Xeon).", "r²SCAN+rVV10 single point with band energies, 5 runs (8 atoms, 54 k-points): from 6 s (bands at 225 k-points) to 23 s (bands at 320 k-points) on 16 vCPUs, summing to 69 s.", "BoltzTraP2, band interpolation and Boltzmann transport (8 atoms, 4 bands, 749 irreducible k-points): 22 s on 4 vCPUs (AMD EPYC).", "Together these used 21 vCPU-minutes."]}}